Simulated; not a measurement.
{"material": "I4/mcm Zr₂Ni(101) on R3c LiNbO₃(11-20)", "family": "metals on semiconductors and insulators", "design": {"substrate": "LiNbO3", "film": "Zr2Ni", "fit": 1}, "method": "One abrupt interface between two stoichiometric slabs in vacuum, at 0 K, with the film strained to the substrate. Indices are on the axes of each space group's standard setting. Each crystal was relaxed beforehand in r²SCAN+rVV10 in VASP. The learned potential PET-MAD ranked its faces and endings, and with D3 chose the arrangement, and but for magnetic metals and some other magnets set the film's thinning and inner displacements and each slab's far face, which DFT holds as they are. r²SCAN+rVV10 in our DFT code (PAW, 480 eV, dipole correction) relaxed up to 6 Å on each side of the interface, and the same atoms of each slab alone, for up to three pairs of endings. The values are those of the pair with the highest work of separation less the cost of its two cuts, which is the potential's less what the bare slabs gain in DFT. Band edges are those of the unstrained bulk crystals in HSE06, plus any spin–orbit shift from r²SCAN in VASP, lined up by the atoms' potentials in each slab's middle, and followed to the interface along any field there.", "check_against_measurements": {"summary": "The barriers were compared with published measurements on 249 pairs, whatever face was measured and with a pair's two barriers related by its measured gap, and were 0.45 eV off for electrons and 0.53 for holes (root mean square), with the largest misses on wide gaps. Their differences between two substrates under one metal beat predicting none, though for electrons only narrowly without the gaps of over 5 eV, but those between two metals on one substrate didn't: they were 0.44 eV off against 0.38, though 70% of those measured at 0.2 eV or more had the right sign. The works were compared with those of 62 pairs, mostly from liquid drops on ceramics or glass and then raised by 28% (the median by which the solid metals' calculated surface energies exceed their liquids' measured surface tensions), and were 0.76 J/m² too high on average, most of all on nitrides, SiC and diamond, and their differences were worse than predicting none (1.04 against 0.54 J/m²). The dipole is unchecked. Where two metals' barriers were calculated to differ by 0.65 eV or more, the measured difference was typically a third of that, so a ranking of metals is the calculation's, and may not hold in real contacts. The 25 electron barriers that were calculated at 0.6 eV or less, with 1.5 eV or more for holes, were 0.5 eV too low on average. About a fifth of the library was added after this comparison: most of its magnets, ordered alloys and semimetals, every crystal of over 24 atoms, and those with Pr, Nd or a noble gas. Eleven electron barriers with those metals, seven of them Cr's, were then 0.77 eV off, or 0.43 without Cr on BN, which was 2.2 eV too low. Three more were stopped unfinished.", "properties": {"electron barrier": {"bar": "missed, with an error in a change of substrate of 0.63 eV, against a bar of 0.40 and 1.31 for predicting no change", "least_change_taken_as_resolved": "0.65 eV"}, "hole barrier": {"bar": "missed, with an error in a change of substrate of 0.80 eV, against a bar of 0.40 and 1.71 for predicting no change", "least_change_taken_as_resolved": "0.8 eV"}}, "failed": {"a barrier's change between two metals on one substrate": "an error of 0.44 eV, against a bar of 0.40 and 0.38 for predicting no change", "work of separation": "an error in a change of 1.04 J/m², against a bar of 0.45 and 0.54 for predicting no change"}}, "known_limit": "Against measurements of liquid metals on crystals with a gap, this method's works of separation did worse than predicting no change. They are those of ideal, clean faces, and can be many times the measured ones, above all on diamond, SiC and nitrides. Our DFT code often warns that a k-mesh, which is shifted off Γ, lacks the crystal's symmetry. For 107 bulk crystals with that warning, the HSE06 gaps were within 0.1 eV of VASP's. Its effect on the slabs is untested.", "warnings": ["Nothing tests how far the two crystals would react in time, or whether this interface could be grown. Other faces, endings or oxygen contents can give very different values."], "caution": "Some of these results are doubtful; see the notes after them.", "substrate": {"formula": "LiNbO3", "space_group": "R3c", "lattice_lengths_A": [5.112, 5.112, 13.817], "face": "(11-20)", "cells_in_the_ending": 1, "outer_planes_before_relaxing": "O, O at 0.7 Å, O at 1.0 Å, Li₂Nb₂ at 1.7 Å (the cut goes through a plane of O₃, and leaves it partly filled, with O)", "on_the_relaxed_bare_face": "each element's outermost atom lies at a depth of 0.0 Å for O, 1.3 Å for Nb and 1.6 Å for Li", "hse06_gap_eV": 5.04, "r2scan_rvv10_gap_without_spin_orbit_coupling_eV": 4.02, "spin_orbit_coupling_included": true, "bare_ionisation_energy_eV": 9.15, "bare_electron_affinity_eV": 4.11}, "film": {"formula": "Zr2Ni", "space_group": "I4/mcm", "lattice_lengths_A": [6.451, 6.451, 5.235], "face": "(101)", "cells_in_the_ending": 1, "outer_planes_before_relaxing": "Zr, Ni at 0.3 Å, Zr at 0.7 Å, Zr at 2.0 Å", "on_the_relaxed_bare_face": "each element's outermost atom lies at a depth of 0.0 Å for Zr and 0.3 Å for Ni", "note": "The lattice lengths are the unstrained crystal's, and the bare levels the strained film's.", "bare_work_function_eV": 3.64}, "fit": "3 cells of Zr₂Ni(101) on 2 of LiNbO₃(11-20), with [1-1-1] along [1-10-1], in 81.6 Å² and 214 atoms; the film is strained by +4.0% and −2.5% in the plane and −0.5% along its normal", "values": {"electron_barrier_eV": 0.64, "hole_barrier_eV": 4.4, "work_of_separation_J_per_m2": 2.36, "shortest_distance_across_A": 2.02, "interface_dipole_eV": -1.11}, "standard_errors": {"work_of_separation_J_per_m2": 0.05, "electron_barrier_eV": 0.1, "hole_barrier_eV": 0.1, "interface_dipole_eV": 0.31, "shortest_distance_across_A": 0.05}, "definitions": {"electron_barrier_eV": "The substrate's conduction edge less the Fermi level.", "hole_barrier_eV": "The Fermi level less the substrate's valence edge.", "work_of_separation_J_per_m2": "The energy to part the interface into two relaxed slabs, with the film still strained.", "shortest_distance_across_A": "The shortest distance between an atom of the substrate and one of the film.", "interface_dipole_eV": "How far joining raises the film's levels against the substrate's, from where a common vacuum level puts them.", "standard_errors": "Rough allowances for tied endings, a field in a slab, charge in r²SCAN's bands or a semimetal's gap on the k-mesh. They aren't statistical, and leave out the method's own error."}, "search": ["the learned potential PET-MAD, with D3's dispersion, relaxed 32 placings of 2 pairs of endings, and has a work of separation of 2.64 J/m² for this one", "LiNbO₃ ends, before relaxing and in one cell of its face, in O, O at 0.7 Å, O at 1.0 Å, Li₂Nb₂ at 1.7 Å (the cut goes through a plane of O₃, and leaves it partly filled, with O)", "Zr₂Ni ends, before relaxing and in one cell of its face, in Zr, Ni at 0.3 Å, Zr at 0.7 Å, Zr at 2.0 Å"], "other_endings": ["in the same DFT with LiNbO₃ ending in O₂, O at 0.3 Å, Li₂Nb₂ at 1.0 Å, O₂ at 1.8 Å, which ranks 0.04 J/m² behind: electron barrier 0.44 eV, hole barrier 4.60 eV, dipole −0.50 eV and work of separation 2.46 J/m², with a bare ionisation energy of 8.74 eV for LiNbO₃ and Ni–O nearest across (its joined cell's furthest atom, of O, moved 0.87 Å; less sure, for the start of a reaction or of mixing)", "another pair of endings ties with the first, in this ranking or in the potential's alone, so its values could have come first"], "bonding": "shortest distance across 2.02 Å (Zr–O, the film's atom first); contacts within 1.17 times their covalent radii and 0.7 Å of both atoms' shortest: Zr–O 17.2 per nm² at 2.02–2.61 Å, Ni–O 3.7 per nm² at 2.02–2.09 Å, Ni–Nb 3.7 per nm² at 2.50–2.77 Å, Ni–Li 1.2 per nm² at 2.63 Å", "structure": {"cell_A": [[5.47, 0.0, 0.0], [1.385, 14.911, 0.0], [0.0, 0.0, 46.08]], "symbols": "O O O Li Li Nb Nb O O O O O O Li Li Nb Nb O O O O O O Li Li Nb Nb O O O O O O Li Li Nb Nb O O O O O O Li Li Nb Nb O O O O O O Li Li Nb Nb O O O O O O Li Li Nb Nb O O O O O O Li Li Nb Nb O O O O O O Li Li Nb Nb O O O O O O Li Li Nb Nb O O O O O O Li Li Nb Nb O O O O O O Li Li Nb Nb O O O O O O Li Li Nb Nb O O O O O O Li Li Nb Nb O O O O O O Li Li Nb Nb O O O O O O Li Li Nb Nb O O O Zr Ni Zr Zr Ni Zr Zr Ni Zr Zr Ni Zr Zr Ni Zr Zr Ni Zr Zr Ni Zr Zr Ni Zr Zr Ni Zr Zr Ni Zr Zr Ni Zr Zr Ni Zr Zr Ni Zr Zr Ni Zr Zr Ni Zr Zr Ni Zr Zr Ni Zr Zr Ni Zr", "substrate_atoms": 160, "positions_from_the_learned_potential_A": [[4.63, 2.17, 6.93], [4.81, 6.32, 7.58], [1.18, 4.06, 7.81], [2.99, 3.81, 8.67], [4.17, 14.77, 8.55], [0.3, 2.28, 8.22], [0.8, 5.88, 8.46], [0.87, 0.36, 8.42], [2.83, 5.6, 9.4], [4.56, 2.82, 9.53], [1.86, 2.66, 9.99], [5.57, 5.58, 10.16], [3.44, 0.35, 10.38], [6.75, 14.89, 11.22], [0.36, 3.65, 11.0], [3.61, 5.85, 11.07], [3.25, 2.11, 11.05], [3.69, 4.09, 11.71], [5.2, 1.8, 11.96], [2.16, 6.52, 12.05], [4.91, 6.5, 12.63], [2.45, 1.79, 12.71], [0.98, 4.07, 12.96], [3.08, 3.73, 13.62], [2.74, 0.0, 13.62], [0.55, 2.1, 13.62], [0.89, 5.83, 13.62], [0.64, 0.35, 14.28], [2.79, 5.52, 14.52], [4.56, 2.76, 14.61], [1.82, 2.76, 15.19], [5.53, 5.52, 15.28], [3.37, 0.35, 15.51], [0.0, 0.0, 16.18], [0.35, 3.73, 16.18], [3.63, 5.83, 16.18], [3.28, 2.1, 16.18], [3.72, 4.07, 16.84], [5.18, 1.79, 17.08], [2.17, 6.49, 17.17], [4.91, 6.49, 17.74], [2.44, 1.79, 17.83], [0.98, 4.07, 18.07], [3.08, 3.73, 18.73], [2.74, 0.0, 18.73], [0.55, 2.1, 18.73], [0.89, 5.83, 18.73], [0.64, 0.35, 19.4], [2.79, 5.52, 19.64], [4.56, 2.76, 19.72], [1.82, 2.76, 20.3], [5.53, 5.52, 20.39], [3.37, 0.35, 20.63], [0.0, 0.0, 21.29], [0.35, 3.73, 21.29], [3.63, 5.83, 21.29], [3.28, 2.1, 21.29], [3.72, 4.07, 21.95], [5.15, 1.77, 22.23], [2.13, 6.5, 22.31], [4.83, 6.52, 22.92], [2.41, 1.81, 22.95], [0.88, 4.08, 23.25], [3.06, 3.59, 23.87], [2.63, 0.0, 23.65], [0.52, 2.11, 23.86], [0.9, 5.9, 23.76], [0.71, 0.36, 24.53], [2.76, 5.49, 24.78], [4.59, 2.63, 25.09], [1.85, 2.71, 25.31], [5.57, 5.6, 25.56], [3.83, 0.44, 26.62], [0.27, 0.27, 26.37], [0.48, 3.82, 26.07], [3.77, 5.88, 26.27], [3.12, 2.32, 26.66], [3.95, 4.12, 27.26], [2.15, 6.39, 27.54], [1.41, 3.44, 27.69], [5.33, 9.62, 6.93], [5.51, 13.78, 7.58], [1.88, 11.51, 7.81], [3.68, 11.26, 8.67], [3.47, 7.31, 8.55], [0.99, 9.73, 8.22], [1.49, 13.34, 8.46], [1.56, 7.81, 8.42], [3.52, 13.05, 9.4], [5.25, 10.27, 9.53], [2.56, 10.12, 9.99], [6.26, 13.03, 10.16], [4.14, 7.8, 10.38], [6.06, 7.44, 11.22], [1.06, 11.1, 11.0], [4.31, 13.3, 11.07], [3.95, 9.56, 11.05], [4.39, 11.54, 11.71], [5.89, 9.26, 11.96], [2.86, 13.97, 12.05], [5.6, 13.95, 12.63], [3.14, 9.25, 12.71], [1.67, 11.53, 12.96], [3.78, 11.19, 13.62], [3.43, 7.46, 13.62], [1.24, 9.56, 13.62], [1.59, 13.29, 13.62], [1.33, 7.8, 14.28], [3.48, 12.97, 14.52], [5.25, 10.21, 14.61], [2.52, 10.21, 15.19], [6.22, 12.97, 15.28], [4.06, 7.8, 15.51], [0.7, 7.46, 16.18], [1.04, 11.19, 16.18], [4.32, 13.29, 16.18], [3.98, 9.56, 16.18], [4.41, 11.53, 16.84], [5.87, 9.25, 17.08], [2.86, 13.94, 17.17], [5.6, 13.94, 17.74], [3.14, 9.25, 17.83], [1.67, 11.53, 18.07], [3.78, 11.19, 18.73], [3.43, 7.46, 18.73], [1.24, 9.56, 18.73], [1.59, 13.29, 18.73], [1.33, 7.8, 19.4], [3.48, 12.97, 19.64], [5.25, 10.21, 19.72], [2.52, 10.21, 20.3], [6.22, 12.97, 20.39], [4.06, 7.8, 20.63], [0.7, 7.46, 21.29], [1.04, 11.19, 21.29], [4.32, 13.29, 21.29], [3.98, 9.56, 21.29], [4.41, 11.53, 21.95], [5.83, 9.25, 22.3], [2.85, 13.97, 22.3], [5.61, 13.95, 22.93], [3.1, 9.26, 22.95], [1.64, 11.55, 23.31], [3.81, 11.1, 23.91], [3.32, 7.53, 23.75], [1.28, 9.57, 23.94], [1.67, 13.34, 23.82], [1.35, 7.75, 24.55], [3.6, 13.06, 24.73], [5.32, 10.19, 25.11], [2.54, 10.07, 25.43], [6.45, 13.08, 25.68], [4.1, 7.8, 26.3], [0.77, 7.34, 26.34], [1.2, 11.19, 26.12], [4.58, 13.4, 26.34], [4.04, 9.95, 26.73], [3.45, 11.88, 27.12], [3.09, 14.4, 27.38], [2.62, 9.77, 28.28], [2.19, 11.4, 39.15], [0.91, 7.09, 38.83], [5.02, 9.43, 38.55], [2.38, 8.77, 37.28], [6.47, 11.03, 36.95], [5.05, 6.78, 36.63], [5.01, 9.42, 35.25], [2.27, 10.09, 34.9], [2.22, 7.43, 34.53], [5.01, 6.84, 33.35], [3.6, 9.16, 32.82], [6.31, 9.83, 32.48], [2.16, 7.46, 31.28], [4.87, 8.17, 30.84], [3.45, 10.45, 30.32], [6.23, 9.66, 29.14], [0.71, 6.97, 28.95], [3.53, 7.82, 28.49], [4.91, 1.46, 39.15], [5.02, 12.06, 38.83], [3.66, 14.4, 38.55], [6.49, 13.74, 37.28], [3.72, 1.09, 36.95], [3.69, 11.75, 36.63], [3.64, 14.39, 35.25], [5.0, 0.15, 34.9], [6.33, 12.4, 34.53], [3.61, 11.76, 33.18], [2.17, 14.03, 32.81], [4.9, 14.68, 32.5], [6.14, 12.42, 30.99], [3.4, 13.09, 30.6], [0.67, 0.47, 30.55], [4.79, 14.89, 28.93], [4.98, 12.01, 28.47], [2.07, 12.91, 28.3], [3.55, 6.43, 39.15], [2.28, 2.12, 38.83], [0.91, 4.46, 38.55], [3.75, 3.8, 37.28], [2.36, 6.06, 36.95], [0.94, 1.81, 36.63], [0.9, 4.45, 35.25], [3.63, 5.12, 34.9], [3.59, 2.46, 34.53], [0.89, 1.77, 33.3], [4.98, 4.13, 32.95], [2.26, 4.83, 32.57], [3.54, 2.43, 31.23], [0.85, 3.2, 31.01], [4.96, 5.54, 30.71], [2.4, 4.81, 29.02], [2.19, 2.18, 29.02], [5.15, 3.09, 28.81]], "relaxed_positions_A": [[4.63, 2.17, 6.93], [4.81, 6.32, 7.58], [1.18, 4.06, 7.81], [2.99, 3.81, 8.67], [4.17, 14.77, 8.55], [0.3, 2.28, 8.22], [0.8, 5.88, 8.46], [0.87, 0.36, 8.42], [2.83, 5.6, 9.4], [4.56, 2.82, 9.53], [1.86, 2.66, 9.99], [5.57, 5.58, 10.16], [3.44, 0.35, 10.38], [6.75, 14.89, 11.22], [0.36, 3.65, 11.0], [3.61, 5.85, 11.07], [3.25, 2.11, 11.05], [3.69, 4.09, 11.71], [5.2, 1.8, 11.96], [2.16, 6.52, 12.05], [4.91, 6.5, 12.63], [2.45, 1.79, 12.71], [0.98, 4.07, 12.96], [3.08, 3.73, 13.62], [2.74, 0.0, 13.62], [0.55, 2.1, 13.62], [0.89, 5.83, 13.62], [0.64, 0.35, 14.28], [2.79, 5.52, 14.52], [4.56, 2.76, 14.61], [1.82, 2.76, 15.19], [5.53, 5.52, 15.28], [3.37, 0.35, 15.51], [0.0, 0.0, 16.18], [0.35, 3.73, 16.18], [3.63, 5.83, 16.18], [3.28, 2.1, 16.18], [3.72, 4.07, 16.84], [5.18, 1.79, 17.08], [2.17, 6.49, 17.17], [4.91, 6.49, 17.74], [2.44, 1.79, 17.83], [0.98, 4.07, 18.07], [3.08, 3.73, 18.73], [2.74, 0.0, 18.73], [0.55, 2.1, 18.73], [0.89, 5.83, 18.73], [0.64, 0.35, 19.4], [2.79, 5.52, 19.64], [4.56, 2.76, 19.72], [1.82, 2.76, 20.3], [5.53, 5.52, 20.39], [3.37, 0.35, 20.63], [0.0, 0.0, 21.29], [0.35, 3.73, 21.29], [3.63, 5.83, 21.29], [3.28, 2.1, 21.29], [3.72, 4.07, 21.95], [5.15, 1.8, 22.2], [2.13, 6.46, 22.28], [4.84, 6.51, 22.89], [2.42, 1.79, 22.91], [0.89, 4.08, 23.26], [3.04, 3.56, 23.92], [2.62, -0.0, 23.63], [0.48, 2.11, 23.88], [0.89, 5.9, 23.79], [0.71, 0.33, 24.48], [2.75, 5.5, 24.8], [4.54, 2.55, 25.04], [1.8, 2.69, 25.31], [5.53, 5.62, 25.56], [3.74, 0.39, 26.76], [0.13, 0.27, 26.3], [0.42, 3.81, 26.08], [3.73, 5.87, 26.33], [3.01, 2.3, 26.77], [3.91, 4.07, 27.2], [2.19, 6.38, 27.64], [1.4, 3.48, 27.7], [5.33, 9.62, 6.93], [5.51, 13.78, 7.58], [1.88, 11.51, 7.81], [3.68, 11.26, 8.67], [3.47, 7.31, 8.55], [0.99, 9.73, 8.22], [1.49, 13.34, 8.46], [1.56, 7.81, 8.42], [3.52, 13.05, 9.4], [5.25, 10.27, 9.53], [2.56, 10.12, 9.99], [6.26, 13.03, 10.16], [4.14, 7.8, 10.38], [6.06, 7.44, 11.22], [1.06, 11.1, 11.0], [4.31, 13.3, 11.07], [3.95, 9.56, 11.05], [4.39, 11.54, 11.71], [5.89, 9.26, 11.96], [2.86, 13.97, 12.05], [5.6, 13.95, 12.63], [3.14, 9.25, 12.71], [1.67, 11.53, 12.96], [3.78, 11.19, 13.62], [3.43, 7.46, 13.62], [1.24, 9.56, 13.62], [1.59, 13.29, 13.62], [1.33, 7.8, 14.28], [3.48, 12.97, 14.52], [5.25, 10.21, 14.61], [2.52, 10.21, 15.19], [6.22, 12.97, 15.28], [4.06, 7.8, 15.51], [0.7, 7.46, 16.18], [1.04, 11.19, 16.18], [4.32, 13.29, 16.18], [3.98, 9.56, 16.18], [4.41, 11.53, 16.84], [5.87, 9.25, 17.08], [2.86, 13.94, 17.17], [5.6, 13.94, 17.74], [3.14, 9.25, 17.83], [1.67, 11.53, 18.07], [3.78, 11.19, 18.73], [3.43, 7.46, 18.73], [1.24, 9.56, 18.73], [1.59, 13.29, 18.73], [1.33, 7.8, 19.4], [3.48, 12.97, 19.64], [5.25, 10.21, 19.72], [2.52, 10.21, 20.3], [6.22, 12.97, 20.39], [4.06, 7.8, 20.63], [0.7, 7.46, 21.29], [1.04, 11.19, 21.29], [4.32, 13.29, 21.29], [3.98, 9.56, 21.29], [4.41, 11.53, 21.95], [5.82, 9.26, 22.28], [2.84, 13.95, 22.26], [5.59, 13.95, 22.87], [3.08, 9.23, 22.91], [1.62, 11.54, 23.22], [3.77, 11.09, 23.94], [3.36, 7.55, 23.81], [1.26, 9.6, 23.96], [1.63, 13.31, 23.83], [1.34, 7.76, 24.53], [3.51, 12.99, 24.71], [5.32, 10.16, 25.14], [2.55, 10.11, 25.36], [6.25, 13.11, 25.55], [4.04, 7.81, 26.33], [0.71, 7.41, 26.34], [1.23, 11.26, 26.14], [4.41, 13.42, 26.37], [4.05, 10.0, 26.78], [3.31, 11.87, 27.17], [2.9, 14.38, 27.32], [2.6, 9.69, 28.21], [2.21, 11.43, 39.18], [0.94, 7.12, 38.86], [5.05, 9.47, 38.58], [2.41, 8.8, 37.31], [6.49, 11.07, 36.98], [5.08, 6.82, 36.66], [5.03, 9.45, 35.28], [2.3, 10.13, 34.93], [2.25, 7.47, 34.56], [5.04, 6.88, 33.35], [3.61, 9.19, 32.85], [6.3, 9.85, 32.5], [2.21, 7.47, 31.33], [4.91, 8.13, 30.87], [3.53, 10.47, 30.35], [6.27, 9.65, 29.15], [0.75, 6.98, 28.93], [3.59, 7.81, 28.58], [4.94, 1.49, 39.18], [5.05, 12.09, 38.86], [3.68, 14.44, 38.58], [6.52, 13.77, 37.31], [3.75, 1.12, 36.98], [3.71, 11.79, 36.66], [3.67, 14.42, 35.28], [5.02, 0.19, 34.93], [6.36, 12.44, 34.56], [3.64, 11.79, 33.21], [2.19, 14.05, 32.88], [4.89, 14.72, 32.55], [6.17, 12.42, 31.1], [3.41, 13.11, 30.66], [0.59, 0.48, 30.63], [4.76, 14.88, 29.07], [4.98, 12.02, 28.43], [2.0, 12.95, 28.42], [3.57, 6.46, 39.18], [2.3, 2.15, 38.86], [0.94, 4.5, 38.58], [3.77, 3.83, 37.31], [2.39, 6.09, 36.98], [0.97, 1.85, 36.66], [0.92, 4.48, 35.28], [3.66, 5.16, 34.93], [3.61, 2.5, 34.56], [0.93, 1.84, 33.33], [5.0, 4.18, 32.98], [2.3, 4.87, 32.6], [3.54, 2.44, 31.28], [0.88, 3.22, 31.05], [5.02, 5.5, 30.71], [2.39, 4.76, 29.12], [2.13, 2.15, 29.1], [5.11, 3.1, 28.78]], "largest_force_eV_per_A": 0.078}, "notes_on_the_results": {"warnings": ["LiNbO₃'s bare levels, and so the dipole, are those of its partly filled plane, and may be far from a real surface's. So may the line-up, where the crystals hardly bond.", "The joined cell has rearranged, moving an atom of O in LiNbO₃ by 2.0 Å, and another search could end elsewhere."]}, "run_times": ["structure search with the learned potential PET-MAD and D3 (214 atoms): 806 s on 16 vCPUs (AMD EPYC).", "r²SCAN+rVV10 potentials and edges of a bulk crystal in our DFT code (10 atoms): 6 s on 16 vCPUs (AMD EPYC).", "HSE06 band edges of a bulk crystal in our DFT code (10 atoms): 9 s on 16 vCPUs (AMD EPYC).", "r²SCAN+rVV10 relaxation of a slab in our DFT code, 5 runs (54 to 214 atoms): 82 to 1,111 s each on 16 vCPUs (AMD EPYC, Intel Xeon).", "r²SCAN+rVV10 single point of a slab in our DFT code, 5 runs (54 to 214 atoms): 112 to 676 s each on 16 vCPUs (Intel Xeon)."]}